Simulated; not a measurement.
{"material": "P4₂/n Zr₃Si(100) on I4₁/amd TiO₂(112)", "family": "metals on semiconductors and insulators", "design": {"substrate": "TiO2 I4_1/amd", "film": "Zr3Si", "fit": 1}, "method": "One abrupt interface between two stoichiometric slabs in vacuum, at 0 K, with the film strained to the substrate. Indices are on the axes of each space group's standard setting. Each crystal was relaxed beforehand in r²SCAN+rVV10 in VASP. The learned potential PET-MAD ranked its faces and endings, and with D3 chose the arrangement, and but for magnetic metals and some other magnets set the film's thinning and inner displacements and each slab's far face, which DFT holds as they are. r²SCAN+rVV10 in our DFT code (PAW, 480 eV, dipole correction) relaxed up to 6 Å on each side of the interface, and the same atoms of each slab alone, for up to three pairs of endings. The values are those of the pair with the highest work of separation less the cost of its two cuts, which is the potential's less what the bare slabs gain in DFT. Band edges are those of the unstrained bulk crystals in HSE06, plus any spin–orbit shift from r²SCAN in VASP, lined up by the atoms' potentials in each slab's middle, and followed to the interface along any field there.", "check_against_measurements": {"summary": "The barriers were compared with published measurements on 249 pairs, whatever face was measured and with a pair's two barriers related by its measured gap, and were 0.45 eV off for electrons and 0.53 for holes (root mean square), with the largest misses on wide gaps. Their differences between two substrates under one metal beat predicting none, though for electrons only narrowly without the gaps of over 5 eV, but those between two metals on one substrate didn't: they were 0.44 eV off against 0.38, though 70% of those measured at 0.2 eV or more had the right sign. The works were compared with those of 62 pairs, mostly from liquid drops on ceramics or glass and then raised by 28% (the median by which the solid metals' calculated surface energies exceed their liquids' measured surface tensions), and were 0.76 J/m² too high on average, most of all on nitrides, SiC and diamond, and their differences were worse than predicting none (1.04 against 0.54 J/m²). The dipole is unchecked. Where two metals' barriers were calculated to differ by 0.65 eV or more, the measured difference was typically a third of that, so a ranking of metals is the calculation's, and may not hold in real contacts. The 25 electron barriers that were calculated at 0.6 eV or less, with 1.5 eV or more for holes, were 0.5 eV too low on average. About a fifth of the library was added after this comparison: most of its magnets, ordered alloys and semimetals, every crystal of over 24 atoms, and those with Pr, Nd or a noble gas. Eleven electron barriers with those metals, seven of them Cr's, were then 0.77 eV off, or 0.43 without Cr on BN, which was 2.2 eV too low. Three more were stopped unfinished.", "properties": {"electron barrier": {"bar": "missed, with an error in a change of substrate of 0.63 eV, against a bar of 0.40 and 1.31 for predicting no change", "least_change_taken_as_resolved": "0.65 eV"}, "hole barrier": {"bar": "missed, with an error in a change of substrate of 0.80 eV, against a bar of 0.40 and 1.71 for predicting no change", "least_change_taken_as_resolved": "0.8 eV"}}, "failed": {"a barrier's change between two metals on one substrate": "an error of 0.44 eV, against a bar of 0.40 and 0.38 for predicting no change", "work of separation": "an error in a change of 1.04 J/m², against a bar of 0.45 and 0.54 for predicting no change"}}, "known_limit": "Against measurements of liquid metals on crystals with a gap, this method's works of separation did worse than predicting no change. They are those of ideal, clean faces, and can be many times the measured ones, above all on diamond, SiC and nitrides. Our DFT code often warns that a k-mesh, which is shifted off Γ, lacks the crystal's symmetry. For 107 bulk crystals with that warning, the HSE06 gaps were within 0.1 eV of VASP's. Its effect on the slabs is untested.", "warnings": ["Only those faces of Zr₃Si that have small cells were tried, so it may have one of lower energy.", "Nothing tests how far the two crystals would react in time, or whether this interface could be grown. Other faces, endings or oxygen contents can give very different values."], "caution": "Some of these results are doubtful; see the notes after them.", "substrate": {"formula": "TiO2", "space_group": "I4_1/amd", "lattice_lengths_A": [3.785, 3.785, 9.516], "face": "(112)", "cells_in_the_ending": 1, "outer_planes_before_relaxing": "O₂, Ti₂ at 1.0 Å, O₂ at 1.9 Å, O₂ at 2.3 Å", "on_the_relaxed_bare_face": "each element's outermost atom lies at a depth of 0.0 Å for O and 1.0 Å for Ti", "hse06_gap_eV": 3.59, "r2scan_rvv10_gap_without_spin_orbit_coupling_eV": 2.48, "spin_orbit_coupling_included": false, "bare_ionisation_energy_eV": 8.77, "bare_electron_affinity_eV": 5.17}, "film": {"formula": "Zr3Si", "space_group": "P4_2/n", "lattice_lengths_A": [11.0, 11.0, 5.432], "face": "(100)", "cells_in_the_ending": 1, "outer_planes_before_relaxing": "ZrSi, Zr₂ at 0.7 Å, Zr at 1.2 Å, ZrSi at 1.8 Å", "on_the_relaxed_bare_face": "each element's outermost atom lies at a depth of 0.0 Å for Zr and 0.0 Å for Si", "note": "The lattice lengths are the unstrained crystal's, and the bare levels the strained film's.", "bare_work_function_eV": 3.6}, "fit": "1 cell of Zr₃Si(100) on 2 of TiO₂(112), with [001] along [1-10], in 58.5 Å² and 144 atoms; the film is strained by −0.7% and −1.5% in the plane and +0.9% along its normal", "values": {"electron_barrier_eV": 0.18, "hole_barrier_eV": 3.41, "work_of_separation_J_per_m2": 2.23, "shortest_distance_across_A": 1.84, "interface_dipole_eV": -1.75}, "standard_errors": {"electron_barrier_eV": 0.2, "hole_barrier_eV": 0.2, "interface_dipole_eV": 0.2}, "definitions": {"electron_barrier_eV": "The substrate's conduction edge less the Fermi level.", "hole_barrier_eV": "The Fermi level less the substrate's valence edge.", "work_of_separation_J_per_m2": "The energy to part the interface into two relaxed slabs, with the film still strained.", "shortest_distance_across_A": "The shortest distance between an atom of the substrate and one of the film.", "interface_dipole_eV": "How far joining raises the film's levels against the substrate's, from where a common vacuum level puts them.", "standard_errors": "Rough allowances for tied endings, a field in a slab, charge in r²SCAN's bands or a semimetal's gap on the k-mesh. They aren't statistical, and leave out the method's own error."}, "search": ["the learned potential PET-MAD, with D3's dispersion, relaxed 48 placings of 3 pairs of endings, and has a work of separation of 2.38 J/m² for this one", "TiO₂ ends, before relaxing and in one cell of its face, in O₂, Ti₂ at 1.0 Å, O₂ at 1.9 Å, O₂ at 2.3 Å", "Zr₃Si ends, before relaxing and in one cell of its face, in ZrSi, Zr₂ at 0.7 Å, Zr at 1.2 Å, ZrSi at 1.8 Å"], "other_endings": ["in the same DFT with Zr₃Si ending in Zr₂, Zr at 0.6 Å, ZrSi at 1.2 Å, Zr at 1.5 Å, which ranks 0.10 J/m² behind: electron barrier 0.18 eV, hole barrier 3.41 eV, dipole −1.92 eV and work of separation 2.15 J/m², with a bare work function of 3.43 eV for Zr₃Si and Zr–O nearest across (its joined cell's furthest atom, of O, moved 1.20 Å; less sure, for charge in r²SCAN's own bands and a rearranged joined cell)", "in the same DFT with Zr₃Si ending in ZrSi, ZrSi at 0.8 Å, Zr₂ at 1.5 Å, Zr at 2.0 Å, which ranks 0.33 J/m² behind: electron barrier 0.16 eV, hole barrier 3.43 eV, dipole −1.50 eV and work of separation 1.93 J/m², with a bare work function of 3.84 eV for Zr₃Si and Zr–O nearest across (its joined cell's furthest atom, of O, moved 1.66 Å; less sure, for charge in r²SCAN's own bands, a rearranged joined cell and the start of a reaction or of mixing)"], "bonding": "shortest distance across 1.84 Å (Si–O, the film's atom first); contacts within 1.17 times their covalent radii and 0.7 Å of both atoms' shortest: Si–O 1.7 per nm² at 1.84 Å, Zr–O 17.1 per nm² at 2.09–2.61 Å", "structure": {"cell_A": [[5.353, 0.0, 0.0], [0.0, 10.919, 0.0], [0.0, 0.0, 48.0]], "symbols": "O O Ti Ti O O O O Ti Ti O O O O Ti Ti O O O O Ti Ti O O O O Ti Ti O O O O Ti Ti O O O O Ti Ti O O O O Ti Ti O O O O Ti Ti O O O O Ti Ti O O O O Ti Ti O O O O Ti Ti O O O O Ti Ti O O O O Ti Ti O O O O Ti Ti O O O O Ti Ti O O Zr Si Zr Zr Zr Zr Si Zr Zr Si Zr Zr Zr Zr Si Zr Zr Si Zr Zr Zr Zr Si Zr Zr Si Zr Zr Zr Zr Si Zr Zr Si Zr Zr Zr Zr Si Zr Zr Si Zr Zr Zr Zr Si Zr", "substrate_atoms": 96, "positions_from_the_learned_potential_A": [[4.09, 4.95, 6.66], [5.28, 2.22, 6.66], [4.23, 1.0, 7.65], [5.14, 3.73, 7.65], [0.07, 5.61, 8.64], [3.95, 2.88, 8.64], [1.33, 3.52, 8.9], [2.68, 0.79, 8.9], [1.42, 5.18, 9.92], [2.59, 2.45, 9.93], [2.69, 4.19, 10.89], [1.33, 1.46, 10.89], [3.99, 2.12, 11.28], [0.02, 4.85, 11.28], [4.01, 3.83, 12.24], [5.35, 1.1, 12.24], [5.35, 2.83, 13.21], [4.01, 0.1, 13.21], [1.34, 0.79, 13.6], [2.68, 3.52, 13.6], [1.34, 2.52, 14.57], [2.68, 5.25, 14.57], [2.68, 1.52, 15.55], [1.34, 4.25, 15.55], [4.01, 4.94, 15.93], [5.35, 2.21, 15.93], [4.01, 1.21, 16.91], [5.35, 3.94, 16.91], [5.35, 0.21, 17.88], [4.01, 2.94, 17.88], [1.34, 3.62, 18.27], [2.68, 0.9, 18.27], [1.34, 5.35, 19.24], [2.68, 2.62, 19.24], [2.73, 4.35, 20.18], [1.26, 1.63, 20.19], [3.94, 2.24, 20.71], [0.02, 4.99, 20.61], [3.99, 4.02, 21.57], [5.32, 1.29, 21.58], [5.25, 2.99, 22.71], [4.2, 0.13, 22.88], [1.46, 1.14, 22.79], [2.61, 3.85, 22.84], [1.35, 2.78, 23.86], [2.82, 5.54, 23.85], [3.15, 1.85, 24.72], [1.86, 4.3, 25.05], [4.09, 10.41, 6.66], [5.28, 7.68, 6.66], [4.23, 6.46, 7.65], [5.14, 9.19, 7.65], [0.07, 0.15, 8.64], [3.95, 8.34, 8.64], [1.33, 8.97, 8.9], [2.68, 6.24, 8.9], [1.42, 10.64, 9.92], [2.59, 7.91, 9.93], [2.69, 9.65, 10.89], [1.33, 6.92, 10.89], [3.99, 7.58, 11.28], [0.02, 10.31, 11.28], [4.01, 9.29, 12.24], [5.35, 6.56, 12.24], [5.35, 8.29, 13.21], [4.01, 5.56, 13.21], [1.34, 6.25, 13.6], [2.68, 8.98, 13.6], [1.34, 7.98, 14.57], [2.68, 10.71, 14.57], [2.68, 6.98, 15.55], [1.34, 9.71, 15.55], [4.01, 10.4, 15.93], [5.35, 7.67, 15.93], [4.01, 6.67, 16.91], [5.35, 9.4, 16.91], [5.35, 5.67, 17.88], [4.01, 8.4, 17.88], [1.34, 9.08, 18.27], [2.68, 6.35, 18.27], [1.34, 10.81, 19.24], [2.68, 8.08, 19.24], [2.67, 9.81, 20.26], [1.36, 7.07, 20.24], [4.03, 7.74, 20.58], [5.34, 10.48, 20.66], [4.05, 9.45, 21.56], [0.03, 6.73, 21.52], [5.22, 8.33, 22.6], [4.17, 5.72, 22.63], [1.39, 6.38, 22.95], [2.63, 9.07, 22.89], [1.34, 8.14, 23.76], [2.41, 10.81, 23.75], [2.13, 7.18, 25.29], [0.75, 9.77, 24.58], [4.61, 2.91, 41.34], [1.85, 2.23, 41.34], [3.03, 8.82, 40.68], [0.54, 10.77, 40.51], [2.11, 4.76, 40.27], [0.47, 7.49, 39.88], [4.82, 4.88, 39.56], [3.29, 0.93, 39.39], [0.69, 2.46, 38.66], [4.46, 9.43, 38.52], [3.28, 6.82, 38.29], [1.82, 9.59, 37.8], [3.45, 3.56, 37.48], [0.77, 5.59, 37.23], [2.17, 1.23, 36.72], [4.78, 0.47, 36.56], [4.77, 8.39, 35.96], [2.15, 7.64, 35.79], [0.79, 3.26, 35.34], [3.47, 5.32, 35.06], [1.8, 10.2, 34.74], [3.34, 2.07, 34.28], [4.43, 10.34, 33.98], [0.67, 6.39, 33.85], [3.24, 7.93, 33.11], [4.83, 3.98, 32.98], [0.57, 1.33, 32.69], [2.11, 4.11, 32.23], [0.44, 8.99, 31.9], [3.12, 0.13, 31.63], [1.76, 6.68, 31.18], [4.49, 5.93, 31.01], [4.48, 2.94, 30.4], [1.75, 2.18, 30.24], [3.16, 8.73, 29.77], [0.49, 10.76, 29.46], [2.08, 4.75, 29.12], [0.6, 7.53, 28.78], [4.77, 4.89, 28.44], [3.27, 0.87, 28.37], [0.59, 2.45, 27.64], [4.46, 9.39, 27.44], [3.4, 6.83, 27.02], [1.83, 9.42, 26.51], [3.43, 3.52, 26.33], [0.72, 5.56, 26.24], [2.08, 1.12, 25.98], [4.77, 0.36, 25.32]], "relaxed_positions_A": [[4.09, 4.95, 6.66], [5.28, 2.22, 6.66], [4.23, 1.0, 7.65], [5.14, 3.73, 7.65], [0.07, 5.61, 8.64], [3.95, 2.88, 8.64], [1.33, 3.52, 8.9], [2.68, 0.79, 8.9], [1.42, 5.18, 9.92], [2.59, 2.45, 9.93], [2.69, 4.19, 10.89], [1.33, 1.46, 10.89], [3.99, 2.12, 11.28], [0.02, 4.85, 11.28], [4.01, 3.83, 12.24], [5.35, 1.1, 12.24], [5.35, 2.83, 13.21], [4.01, 0.1, 13.21], [1.34, 0.79, 13.6], [2.68, 3.52, 13.6], [1.34, 2.52, 14.57], [2.68, 5.25, 14.57], [2.68, 1.52, 15.55], [1.34, 4.25, 15.55], [4.01, 4.94, 15.93], [5.35, 2.21, 15.93], [4.01, 1.21, 16.91], [5.35, 3.94, 16.91], [5.35, 0.21, 17.88], [4.01, 2.94, 17.88], [1.34, 3.62, 18.27], [2.68, 0.9, 18.27], [1.34, 5.35, 19.24], [2.68, 2.62, 19.24], [2.72, 4.35, 20.2], [1.24, 1.64, 20.16], [3.96, 2.25, 20.7], [0.02, 4.99, 20.62], [4.01, 3.99, 21.57], [5.34, 1.29, 21.58], [5.25, 2.96, 22.76], [4.23, 0.13, 22.88], [1.58, 1.17, 22.66], [2.62, 3.82, 22.85], [1.4, 2.7, 23.86], [2.76, 5.51, 23.82], [3.19, 1.87, 24.76], [1.86, 4.29, 25.06], [4.09, 10.41, 6.66], [5.28, 7.68, 6.66], [4.23, 6.46, 7.65], [5.14, 9.19, 7.65], [0.07, 0.15, 8.64], [3.95, 8.34, 8.64], [1.33, 8.97, 8.9], [2.68, 6.24, 8.9], [1.42, 10.64, 9.92], [2.59, 7.91, 9.93], [2.69, 9.65, 10.89], [1.33, 6.92, 10.89], [3.99, 7.58, 11.28], [0.02, 10.31, 11.28], [4.01, 9.29, 12.24], [5.35, 6.56, 12.24], [5.35, 8.29, 13.21], [4.01, 5.56, 13.21], [1.34, 6.25, 13.6], [2.68, 8.98, 13.6], [1.34, 7.98, 14.57], [2.68, 10.71, 14.57], [2.68, 6.98, 15.55], [1.34, 9.71, 15.55], [4.01, 10.4, 15.93], [5.35, 7.67, 15.93], [4.01, 6.67, 16.91], [5.35, 9.4, 16.91], [5.35, 5.67, 17.88], [4.01, 8.4, 17.88], [1.34, 9.08, 18.27], [2.68, 6.35, 18.27], [1.34, 10.81, 19.24], [2.68, 8.08, 19.24], [2.67, 9.82, 20.27], [1.34, 7.08, 20.22], [4.0, 7.74, 20.61], [5.35, 10.48, 20.67], [4.05, 9.46, 21.56], [0.01, 6.73, 21.51], [5.24, 8.35, 22.6], [4.18, 5.71, 22.69], [1.39, 6.38, 22.89], [2.65, 9.06, 22.93], [1.35, 8.12, 23.76], [2.41, 10.83, 23.73], [2.1, 7.15, 25.31], [0.8, 9.74, 24.64], [4.56, 2.9, 41.4], [1.79, 2.21, 41.4], [2.98, 8.8, 40.74], [0.48, 10.76, 40.57], [2.06, 4.74, 40.33], [0.42, 7.47, 39.94], [4.77, 4.86, 39.62], [3.24, 0.91, 39.45], [0.63, 2.44, 38.72], [4.4, 9.41, 38.58], [3.23, 6.8, 38.35], [1.77, 9.57, 37.86], [3.4, 3.54, 37.54], [0.72, 5.57, 37.29], [2.12, 1.21, 36.78], [4.73, 0.45, 36.62], [4.72, 8.37, 36.02], [2.1, 7.62, 35.85], [0.74, 3.25, 35.4], [3.42, 5.31, 35.12], [1.75, 10.19, 34.8], [3.29, 2.05, 34.34], [4.38, 10.32, 34.04], [0.61, 6.37, 33.91], [3.19, 7.92, 33.18], [4.78, 3.96, 33.05], [0.51, 1.31, 32.75], [2.05, 4.09, 32.29], [0.39, 8.98, 31.97], [3.07, 0.12, 31.69], [1.71, 6.66, 31.24], [4.44, 5.91, 31.07], [4.45, 2.92, 30.46], [1.71, 2.17, 30.31], [3.13, 8.69, 29.82], [0.43, 10.75, 29.52], [2.02, 4.74, 29.18], [0.53, 7.52, 28.83], [4.73, 4.88, 28.5], [3.22, 0.86, 28.44], [0.57, 2.41, 27.69], [4.39, 9.4, 27.46], [3.41, 6.85, 27.02], [1.74, 9.4, 26.58], [3.41, 3.47, 26.37], [0.76, 5.52, 26.35], [2.06, 1.09, 25.98], [4.76, 0.33, 25.34]], "largest_force_eV_per_A": 0.017}, "notes_on_the_results": {"warnings": ["The Fermi level has reached r²SCAN's own conduction band, whose carriers hold it back, so the barriers are less sure. The edges are read just behind the relaxed atoms."]}, "run_times": ["structure search with the learned potential PET-MAD and D3 (144 atoms): 365 s on 16 vCPUs (AMD EPYC).", "r²SCAN+rVV10 potentials and edges of a bulk crystal in our DFT code (6 atoms): 7 s on 16 vCPUs (Intel Xeon).", "HSE06 band edges of a bulk crystal in our DFT code (6 atoms): 8 s on 16 vCPUs (AMD EPYC).", "r²SCAN+rVV10 relaxation of a slab in our DFT code, 7 runs (48 to 144 atoms): 64 to 721 s each on 16 vCPUs (AMD EPYC, Intel Xeon).", "r²SCAN+rVV10 single point of a slab in our DFT code, 6 runs (48 to 144 atoms): 47 to 363 s each on 16 vCPUs (AMD EPYC, Intel Xeon).", "r²SCAN+rVV10 single point of a slab in our DFT code (144 atoms): 371 s on 60 vCPUs (Intel Xeon)."]}